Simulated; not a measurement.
{"formula": "FrEuZnTe3", "space_group": "Cmcm", "property": "Bader charges", "method": {"name": "r²SCAN+rVV10, with Bader's analysis of the density", "program": "our DFT code", "known_error": "In our tests on over 100 crystals, our DFT code's and VASP's mean charges of an element differed by 0.01 e in the median, and by about 0.3 e at most, in perchlorates, where our DFT code's match a calculation with all the electrons."}, "notes": ["A Bader charge is not an oxidation state: in a salt it's usually smaller, and in an alloy it also counts how the atoms share the space.", "Our own script averages the atoms' charges, and gives any maximum of the density on a bond between two like atoms of a non-metal or metalloid to those atoms.", "Electrons between the atoms, as in an electride, count as an atom's unless the density has a maximum there.", "The values leave out spin–orbit coupling.", "The remaining notes are on the crystal's structure and ground state.", "Nearly all the compounds of Fr from which the hull is built are copies of like elements' compounds, so a missing competing phase is likelier than usual.", "r²SCAN puts Eu's filled 4f levels too high, which narrows the gap of a compound of divalent Eu or closes it, and its volume can be 5% too small."], "caution": "The crystal's structure or ground state is in some doubt; see the notes after the results.", "structure": {"cell": {"a": 4.439, "b": 16.988, "c": 11.996}, "sites": [["Fr", "4c", 0, 0.261, 0.25], ["Eu", "4a", 0, 0, 0], ["Zn", "4c", 0, 0.5427, 0.25], ["Te", "4c", 0, 0.9471, 0.25], ["Te", "8f", 0, 0.3755, 0.5627]], "relaxed_in": "r²SCAN+rVV10", "starting_structure": "a guess, made by putting other elements into another crystal's structure, with its cell estimated from like compounds, by learned potentials and a fit to DFT's volumes"}, "values": {"mean_charges_e": {"Fr": 0.79, "Eu": 1.53, "Zn": 0.53, "Te": -0.95}, "mean_basin_volumes_Å3": {"Fr": 44.0, "Eu": 20.0, "Zn": 16.9, "Te": 48.4}}, "ground_state": {"method": "r²SCAN+rVV10", "program": "our DFT code", "energy_above_hull_meV_per_atom": 30, "magnetic_order": "antiferromagnetic", "kind_of_order_is_decided_in_this_method": false}, "notes_on_the_results": {"notes": ["The remaining notes are on the crystal's structure and ground state.", "The magnetic order is undecided, since the lowest states are too close to rank with confidence.", "r²SCAN+rVV10 can choose the wrong magnetic order in a metal."]}, "run_times": {"this_property": ["Our DFT code, r²SCAN+rVV10 single point with Bader charges (24 atoms, 120 k-points, spin-polarised): 6.2 min on 16 vCPUs (Intel Xeon)."]}}